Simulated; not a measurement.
{"formula": "Hf4GeP7", "space_group": "Pm", "property": "plasma frequency and Fermi velocity", "method": {"name": "r²SCAN", "program": "The DFT code and BoltzTraP2 26.3.1", "known_error": "In our tests on 28 metals, its plasma frequencies missed the measured ones by 13% in the median and were mostly too high, most of all in the magnets Fe and FeSn, at 1.7 and 2.6 times the measured."}, "notes": ["BoltzTraP2 interpolated the bands from 750 irreducible k-points. The sums over the Fermi surface are at 300 K, without spin–orbit coupling. The plasma frequency is Drude's, unscreened. All electrons are taken to have one mean free path λ, which isn't calculated. Correlations that make electrons heavier are left out."], "values": {"plasma_frequency_eV": 2.72, "rms_fermi_velocity_1e5_m_per_s": 5.55, "resistivity_times_mean_free_path_1e-16_ohm_m2": 39.4, "lowest_plasma_frequency_eV": 0.94, "highest_plasma_frequency_eV": 3.7, "resistivity_times_mean_free_path_along_best_axis_1e-16_ohm_m2": 22.5, "resistivity_times_mean_free_path_along_worst_axis_1e-16_ohm_m2": 235}, "structure": {"cell": {"a": 6.464, "b": 3.508, "c": 8.79, "beta": 90.3}, "sites": [["Hf", "1a", 0, 0, 0], ["Hf", "1a", 0.5001, 0, 0.1818], ["Hf", "1b", 0.0572, 0.5, 0.5142], ["Hf", "1b", 0.5561, 0.5, 0.6794], ["Ge", "1a", 0.901, 0, 0.3007], ["P", "1a", 0.3712, 0, 0.4903], ["P", "1a", 0.3924, 0, 0.8836], ["P", "1a", 0.8718, 0, 0.7], ["P", "1b", 0.1705, 0.5, 0.8045], ["P", "1b", 0.1768, 0.5, 0.1966], ["P", "1b", 0.6669, 0.5, 0.3837], ["P", "1b", 0.6811, 0.5, 0.9881]], "relaxed_in": "r²SCAN", "starting_structure": "a guess, made by putting other elements into another crystal's structure, and relaxing or resizing it with learned potentials"}, "ground_state": {"method": "r²SCAN", "program": "dft", "energy_above_hull_meV_per_atom": 46, "magnetic_order": "none"}, "notes_on_the_results": {"notes": ["The plasma frequency is 3.70 eV along b, 2.77 along a and 0.94 along c, with a root mean square of 2.72. On their own k-mesh, these sums have 0.15 states per eV and atom at the Fermi level.", "The resistivity times λ is 22.5 × 10⁻¹⁶ Ω m² along b, 36.4 at 2° from the normal to the bc plane and 235 at 2° from c, with a harmonic mean of 39.4."]}, "run_times": {"this_property": ["r²SCAN single point with band energies, 5 runs (12 atoms, 216 k-points): from 16 s (bands at 105 k-points) to 41 s (bands at 750 k-points) on 16 vCPUs (AMD EPYC), summing to 2.6 min.", "BoltzTraP2, band interpolation and Boltzmann transport, 3 runs (12 atoms, 4 bands): from 3 s (105 irreducible k-points) to 4 s (750 irreducible k-points) on 4 vCPUs (AMD EPYC), summing to 10 s.", "Together these used 43 vCPU-minutes."]}}